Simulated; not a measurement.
{"property": "the binding of an adsorbed atom to a step, and its effect on the step's energy", "crystal": "hcp Ru", "terrace": "(0001)", "step": "the B step (close-packed, with a triangular microfacet)", "guest": "C", "series": ["Adsorbed atoms at the B step (close-packed, with a triangular microfacet) on Ru(0001), by the guest", "C adsorbed at steps, by the surface and its step"], "method": "Plane-wave PAW DFT in VASP 6.6.1, in r²SCAN+rVV10, PBEsol and RPBE, with the datasets C and Ru (made for PBE), a cutoff of 400 eV and 0.3 eV of first-order Methfessel–Paxton smearing, from which the energies are extrapolated to none. In rVV10, b is 11.95. PBEsol relaxed the atoms, keeping their symmetry, until no force passed 0.018 eV/Å, with rough real-space projectors and 5 k-points in the whole zone. Each method's energy is a single point on that structure, stretched to the method's own bulk lattice, on 9 k-points in PBEsol and as dense a mesh in the others. The runs have no spin. There is no spin–orbit, zero-point or thermal term. No reconstruction was tried, though some real faces and edges have one. The slab is a (01-19) vicinal face of 138 atoms, about 5 layers thick with its lowest 69 atoms held, whose terraces are 10.5 Å wide on average, between A and B steps in turn. It has one guest in each 8.1 Å along the steps. All sites share that cell and k-mesh, and the single points have a dipole correction.", "definitions": "The guest was relaxed from 4 hollow, bridge and top sites in the terrace's middle, and from 7 at the step: the hollows beside its edge or its foot, which is the lower terrace's first bare row, and the edge's bridges and tops. Of those starts, 4 were stopped after at most 15 steps, while still moving and over 0.5 eV above the lowest at the same place. Starts that ended alike are listed once, and one that slid to a repeat of a terrace's site nearer to a step is left out, though it can lie lower. Up to three sites at each place, within 0.25 eV of its lowest, then had each method's single point. No vibrations were calculated, so some sites may be saddles. Sites under the surface, at kinks or in place of a host's atom weren't tried, and may lie lower. The binding is the lowest energy in the terrace's middle less the lowest at the step, so a positive one means that the guest gathers at steps. The ratio of occupancies is the Boltzmann factor of that alone, for dilute guests in equilibrium. The change in the step's energy is for moving one guest from the terraces to each 8.1 Å of step. Distances are PBEsol's, with the edge and the terrace's plane taken at the unrelaxed sites, and neighbours' coordinates are along the step, across it towards the lower terrace, and up from the terrace. A change in the work function is from the clean slab's, is converged only to about 0.04 eV, and is left out where a run's density hadn't settled enough for that.", "known_errors": "This method missed our check against 30 observations of whether a guest gathers at steps, which asked it to beat always guessing steps. The sign of r²SCAN+rVV10's binding was right in 27 of the 29 that it was run on, and PBEsol's and RPBE's in 28 of 30, exactly as many as by that guess. Every wrong sign was that of a binding within about 0.06 eV of zero, and r²SCAN+rVV10's for Fe in Pt compared unlike magnetic states. The test is weak: only two of the observed guests stay on terraces, several were seen as rows and not as single atoms, and it doesn't test the binding's size. Those counts are for our usual k-mesh. On a denser one, r²SCAN+rVV10's binding of S on Cu(100) goes from just under zero to 0.02 eV, which makes that sign wrong too. The cell's size is the largest numerical error that we found. In PBEsol tests of guests on Cu, Mo and Ru, terraces about 1.5 times as wide moved the binding by 0.01 to 0.12 eV, which is 5 to 40% of those over 0.1 eV. From five to seven layers, that of Cu in Mo ranged from 0.30 to 0.35 eV. From five to eight, that of In in Cu fell from 0.13 to 0.09 eV, though on a denser k-mesh only from 0.11 to 0.10. Denser meshes moved four guests' bindings by at most 0.02 eV (17%), but that of S on a thinner slab of Cu(100) from 0.03 to 0.06 eV. For 40 guests on Cu and Ag that we chose for their sensitivity to the mesh, one 1.4 times as dense each way as our usual one moved the bindings by a median of 0.03 eV and by at most 0.05 eV, and those over 0.1 eV by 4 to 30%. On Al, a mesh 1.7 times as dense each way as our usual one moved them by up to 0.05 eV, which took that of Ag from 0.25 to 0.20 eV (20%). Relaxing in each method moved those of In and O on Cu, which have no spin, by under 0.01 eV (5%). In r²SCAN+rVV10 it lowered that of Mo in Cu, whose moment differs between methods, by 0.03 eV (19%). Randomly moved starts found no lower site in four cases.", "binding_to_the_step_eV": {"r²SCAN+rVV10": -0.28, "PBEsol": -0.18, "RPBE": -0.25}, "agreement": "The methods agree on its sign, and their range is 41% of their mean.", "lowest_at_the_step": {"r²SCAN+rVV10": "site 3, or site 5, within 0.05 eV", "PBEsol": "site 3", "RPBE": "site 5, or site 3, within 0.05 eV"}, "check_of_the_k_mesh": "On the relaxations' mesh, which is about 1.5 times as coarse each way, PBEsol's binding changes by -14 meV (8%), and its energies relative to the terrace by up to 37 meV. The values' own mesh usually errs by much less.", "log10_of_the_ratio_of_the_best_step_site's_occupancy_to_the_best_terrace_site's": {"25 °C": {"r²SCAN+rVV10": -4.7, "PBEsol": -3.0, "RPBE": -4.2}, "200 °C": {"r²SCAN+rVV10": -2.9, "PBEsol": -1.9, "RPBE": -2.7}, "400 °C": {"r²SCAN+rVV10": -2.1, "PBEsol": -1.3, "RPBE": -1.9}}, "change_in_the_step's_energy_at_this_coverage_meV_per_ang": {"r²SCAN+rVV10": 34, "PBEsol": 22, "RPBE": 31}, "clean_A_and_B_steps_mean_energy_from_thicker_slabs_meV_per_ang": {"r²SCAN+rVV10": 229, "PBEsol": 230, "RPBE": 187}, "sites": [{"site": 1, "place": "on the terrace, in an hcp hollow", "nearest_atoms": "3 Ru of the terrace at 1.92 Å", "above_the_terrace's_plane_ang": 0.99, "energy_relative_to_the_lowest_on_the_terrace_eV": {"r²SCAN+rVV10": 0.0, "PBEsol": 0.0, "RPBE": 0.0}, "neighbours_from_the_guest_ang": ["Ru 1.42 0.83 -0.99", "Ru -1.42 0.83 -0.99", "Ru 0.00 -1.66 -0.97", "Ru 0.00 0.00 -3.10"]}, {"site": 2, "place": "on the terrace, in an fcc hollow", "nearest_atoms": "3 Ru of the terrace at 1.92 Å", "above_the_terrace's_plane_ang": 1.03, "energy_above_this_place's_lowest_in_the_relaxations_eV": {"PBEsol": 0.71}}, {"site": 3, "place": "at the step", "nearest_atoms": "1 Ru of the edge at 1.94 Å, 1 Ru of the terrace at 1.94 Å and 2 Ru of the foot at 2.11 Å", "beyond_the_edge_ang": 1.69, "above_the_edge_ang": -0.77, "energy_relative_to_the_lowest_on_the_terrace_eV": {"r²SCAN+rVV10": 0.28, "PBEsol": 0.18, "RPBE": 0.27}, "neighbours_from_the_guest_ang": ["Ru 0.00 1.44 -1.29", "Ru 0.00 -1.79 0.75", "Ru -1.37 -0.90 -1.33", "Ru 1.37 -0.90 -1.33"]}, {"site": 4, "place": "at the step, in an hcp hollow", "nearest_atoms": "2 Ru of the terrace at 1.94 Å and 1 Ru of the foot at 1.95 Å", "beyond_the_edge_ang": 2.34, "above_the_edge_ang": -1.04, "energy_relative_to_the_lowest_on_the_terrace_eV": {"r²SCAN+rVV10": 0.33, "PBEsol": 0.29, "RPBE": 0.34}}, {"site": 5, "place": "at the step, in an hcp hollow", "nearest_atoms": "1 Ru of the edge at 1.89 Å and 2 Ru of the terrace at 1.93 Å", "beyond_the_edge_ang": -1.53, "above_the_edge_ang": 0.97, "energy_relative_to_the_lowest_on_the_terrace_eV": {"r²SCAN+rVV10": 0.28, "PBEsol": 0.26, "RPBE": 0.25}}, {"site": 6, "place": "at the step, in an fcc hollow", "nearest_atoms": "2 Ru of the edge at 1.89 Å and 1 Ru of the terrace at 2.02 Å", "beyond_the_edge_ang": -0.63, "above_the_edge_ang": 1.03, "energy_above_this_place's_lowest_in_the_relaxations_eV": {"PBEsol": 0.47}}], "clean_slab_in_PBEsol": {"work_function_eV": 4.86, "atom_of_the_terrace": {"neighbours_within_3.1_ang": 9, "filled_d_states'_centre_relative_to_the_Fermi_level_eV": -2.71}, "atom_of_the_foot": {"neighbours_within_3.1_ang": 11, "filled_d_states'_centre_relative_to_the_Fermi_level_eV": -3.09}, "atom_of_the_edge": {"neighbours_within_3.1_ang": 7, "filled_d_states'_centre_relative_to_the_Fermi_level_eV": -2.6}}, "bulk_lattices_ang": {"r²SCAN+rVV10": {"a": 2.701, "c": 4.253}, "PBEsol": {"a": 2.687, "c": 4.235}, "RPBE": {"a": 2.728, "c": 4.299}}, "run_times": ["r²SCAN+rVV10 fit of a bulk lattice, in VASP (2 atoms): 517 s on 16 vCPUs (AMD EPYC).", "PBEsol fit of a bulk lattice, in VASP (2 atoms): 189 s on 16 vCPUs (AMD EPYC).", "RPBE fit of a bulk lattice, in VASP (2 atoms): 158 s on 16 vCPUs (AMD EPYC).", "PBEsol relaxation of a slab, in VASP, 14 runs (46 to 139 atoms): 730 to 6,585 s each on 32 vCPUs (AMD EPYC, Intel Xeon).", "PBEsol relaxation of a slab, in VASP, which ended unfinished, 6 runs (139 atoms): 3,798 to 7,255 s each on 32 vCPUs (AMD EPYC).", "PBEsol single point of a slab, in VASP, 9 runs (138 to 139 atoms): 2,111 to 5,646 s each on 32 vCPUs (AMD EPYC, Intel Xeon).", "r²SCAN+rVV10 single point of a slab, in VASP, 7 runs (139 atoms): 2,816 to 4,765 s each on 32 vCPUs (AMD EPYC, Intel Xeon).", "RPBE single point of a slab, in VASP, 7 runs (139 atoms): 2,083 to 3,265 s each on 32 vCPUs (AMD EPYC, Intel Xeon)."]}